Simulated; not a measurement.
{"formula": "LaNi4Pd", "space_group": "Cmmm", "property": "orbital make-up of the electronic states", "method": {"name": "r²SCAN, with Löwdin's projections of the states", "program": "our DFT code", "known_error": "In our tests on 61 crystals, our DFT code and VASP agreed within 0.05 eV on a centre and 1 point on a share nine times in ten, but another choice of orbitals often changes a share by 10 to 60% of itself, and typically moves a centre by 0.1 eV, or by 0.3 for an early metal's d and 0.7 for a metal's p."}, "notes": ["Our DFT code projects the states on free atoms' orbitals, made orthogonal by Löwdin's method, and our own script averages over energy, so counts and shares are approximate.", "A shell's centre is the mean energy of the middle 80% of its filled states, over all its element's atoms, and its marks are the means around their 10% and 90% points. Its count includes its share of the bonds, so a formally empty shell has one too.", "Energies are from the Fermi level, and states are counted down to −12 eV, or −17 for La 5d. A shell may have gaps between its marks, so its centre is a mean and needn't be a level. Weight in a distant band can pull a mark far out, and the centre too.", "Densities of states are of both spins, and are converged to about 5%, except beside narrow peaks and in dips. Those at the Fermi level are averaged over about 0.1 eV, so beside a steep edge they take in its tail.", "The rest of the states lies in shells that aren't named, such as most elements' outer s, or in no orbital, as between the atoms. Most metals' empty p shells aren't projected on, so their neighbours' counts and shares take in part of that weight.", "The d shell of La is wide enough to take in part of the neighbours' states, so its weight in the filled states and at the Fermi level can be too high.", "The f shell of La is empty in the free atom, so its count is mixed in from other states, and its weight in the filled states and at the Fermi level depends much on the projection.", "The remaining notes are on the crystal's structure and ground state.", "r²SCAN can give a metal moments that are too large, or that the real one lacks, and can choose the wrong order."], "structure": {"cell": {"a": 4.872, "b": 9.166, "c": 4.001}, "sites": [["La", "2a", 0, 0, 0], ["Ni", "4f", 0.25, 0.25, 0.5], ["Ni", "4i", 0, 0.3116, 0], ["Pd", "2c", 0.5, 0, 0.5]], "relaxed_in": "r²SCAN", "starting_structure": "a guess, made by putting other elements into another crystal's structure, and relaxing or resizing it with learned potentials"}, "values": {"filled_shells": {"La 5d": {"electrons_per_atom": 2.4, "centre_eV": -2.92, "lower_mark_eV": -5.1, "upper_mark_eV": -0.9}, "La 4f": {"electrons_per_atom": 0.2, "centre_eV": -1.94, "lower_mark_eV": -3.8, "upper_mark_eV": -0.5}, "Ni 3d": {"electrons_per_atom": 8.8, "centre_eV": -1.86, "lower_mark_eV": -3.6, "upper_mark_eV": -0.6}, "Pd 4d": {"electrons_per_atom": 9.3, "centre_eV": -3.38, "lower_mark_eV": -4.6, "upper_mark_eV": -1.4}}, "states_at_the_fermi_level_per_eV_per_atom": 0.77, "mean_states_per_eV_per_atom_in_ranges_from_the_fermi_level": {"−1.5 to 0 eV": 1.91, "−0.3 to 0 eV": 0.91, "0 to 0.3 eV": 0.76, "0 to 1.5 eV": 0.55}, "shares_at_the_fermi_level_percent": {"Ni 3d": 75, "La 5d": 6, "Pd 4d": 5, "La 4f": 1, "the rest": 13}, "states_at_the_fermi_level_per_eV_per_atom_of_its_element": {"La 5d": 0.26, "La 4f": 0.043, "Ni 3d": 0.86, "Pd 4d": 0.24}}, "ground_state": {"method": "r²SCAN", "program": "our DFT code", "energy_above_hull_meV_per_atom": 14, "magnetic_order": "ferromagnetic"}, "notes_on_the_results": {"notes": ["Within 1.5 eV of the Fermi level the density of states, per eV and atom and averaged over about 0.1 eV, is highest (2.64) at −1.20 eV. Within 1.5 eV of the Fermi level it is lowest (0.36) at +0.85 eV."]}, "run_times": {"this_property": ["Our DFT code, r²SCAN single point with density of states (6 atoms, 576 k-points, 3,600-point k-mesh for the density of states, spin-polarised): 51 s on 16 vCPUs (AMD EPYC)."]}}